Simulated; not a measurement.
{"formula": "Ca3La4O9", "space_group": "R3", "property": "surface energy and band edges", "of": {"face": "(1 0 -1 0)", "terminations": ["3 O, with Ca3La4O3 at 0.13 Å beneath it as cut", "3 O, with Ca3La4O3 at 0.13 Å beneath it as cut"]}, "method": {"name": "r²SCAN on a slab", "program": "dft"}, "notes": ["The cut breaks 10.0 La–O (2.28 to 2.92 Å) and 7.5 Ca–O (2.26 to 2.85 Å) bonds per nm², for the two new faces together.", "The slab's two sides end in the same planes, but their atoms may lie differently, so its energy and stress are their means, and any pair of numbers has one for each.", "The slab is bare and stoichiometric. A learned potential (PET-OMat) chose its cut and starting positions, from which r²SCAN relaxed it, with its middle held.", "The remaining notes are on the crystal's structure and ground state.", "The gap in r²SCAN is typically 20 to 30% too narrow, by our tests."], "caution": "Some of these results are doubtful; see the notes after them.", "structure": {"cell": {"a": 6.029, "c": 26.612}, "sites": [["Ca", "3a", 0, 0, 0], ["Ca", "3a", 0, 0, 0.1808], ["Ca", "3a", 0, 0, 0.5635], ["La", "3a", 0, 0, 0.3064], ["La", "3a", 0, 0, 0.4365], ["La", "3a", 0, 0, 0.7376], ["La", "3a", 0, 0, 0.8722], ["O", "9b", 0.0229, 0.6668, 0.036], ["O", "9b", 0.0269, 0.3381, 0.9225], ["O", "9b", 0.0233, 0.6948, 0.4857]], "relaxed_in": "r²SCAN", "starting_structure": "a guess, made by putting other elements into a known structure and scaling its cell", "slab": {"atoms": 144, "thickness_A": 15.7, "surface_cell": {"a": 6.03, "b": 26.61, "gamma": 90.0}}}, "values": {"mean_surface_energy_J_per_m2": null, "ionisation_energy_eV": null, "electron_affinity_eV": null}, "ground_state": {"method": "r²SCAN", "program": "dft", "energy_above_hull_meV_per_atom": 186, "magnetic_order": "none"}, "notes_on_the_results": {"notes": ["Those differ slightly, which adds to the error of any difference between the runs, and can by itself fail a check.", "More than 3.5 Å below the face, neighbouring atoms move 1.0 Å against each other as the slab relaxes, so it may no longer be a piece of this crystal. So its figures are unreliable, and none is given as a value.", "The remaining notes are on the crystal's structure and ground state.", "The crystal's relaxation moved far from the starting structure."], "on_the_method": {"known_error": "None applies, since it gives no value."}}, "run_times": {"this_property": ["The learned potential PET-OMat, first guess at the structure, which DFT may not use (16 atoms): 8 s on 4 vCPUs (Intel Xeon).", "The learned potential PET-OMat, screening and relaxations of candidate slabs, 5 runs (at most 128 atoms): from 2.1 min (1 face) to 18 min (15 faces) on 16 vCPUs (AMD EPYC), summing to 32 min.", "r²SCAN single point, 2 runs (48 atoms, cell with vacuum): 57 s (16 k-points) and 2.9 min (81 k-points) on 16 vCPUs (AMD EPYC).", "r²SCAN single point, 5 runs (16 atoms): from 22 s (48 k-points) to 28 s (60 k-points) on 4 vCPUs (AMD EPYC), summing to 2.0 min.", "r²SCAN single point, 17 runs: from 10 s (32 atoms, 24 k-points) to 8.6 min (80 atoms, 54 k-points, cell with vacuum) on 16 vCPUs (AMD EPYC), summing to 37 min.", "r²SCAN relaxation in a fixed cell, 3 runs (cell with vacuum): from 97 s (96 atoms, 3 k-points, 8 steps) to 4.8 min (144 atoms, 3 k-points, 13 steps) on 16 vCPUs (AMD EPYC), summing to 8.6 min.", "r²SCAN single point with band energies (144 atoms, 4 k-points, bands at 11 k-points, cell with vacuum): 4.5 min on 16 vCPUs (AMD EPYC).", "r²SCAN single point with band energies, 2 runs (16 atoms, bands at 1 k-point): 8 s (32 k-points) and 8 s (25 k-points) on 4 vCPUs (AMD EPYC).", "HSE06 single point with band energies (16 atoms, 25 k-points, bands at 2 k-points): 23 s on 16 vCPUs (AMD EPYC).", "Together these used 23 vCPU-hours.", "These runs were for 8 cuts of its faces together."]}}